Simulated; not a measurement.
{"series": "Wet etching by H₂O₂ with HF, as an oxidant, with 3 further water molecules: Si–H, with H or F on the centre", "what_changes": "the number of F groups on the centre", "about": "These values are gathered from the members' own records, and the series may have further members that aren't given here. A pair of members is compared in the methods that have both. The methods disagree on it if two put it in opposite orders, each by more than any stated margin, and it's otherwise too close to tell if one is within that margin. Signs are counted likewise. A percentage is null where the mean size is within the margin. Agreement between methods doesn't show that they're right.", "quantities": [{"quantity": "the free-energy barrier at 25 °C, in kJ/mol, as the largest rise from the separate reactants, their complex or an intermediate", "methods_and_checks": ["Each cluster is a free molecule, whose name gives the bond that breaks after a dash, or as atoms 1 and 2 of its SMILES, and one step's rate isn't a film's etch rate. The functionals' values are def2-TZVPD single points by PySCF 2.15.1, in SMD water unless another continuum is named, on B3LYP-D4's structures, which a learned potential proposed, and with B3LYP-D4's vibrations. Any CCSD(T) is Psi4 1.11's DLPNO, with MP2's correction to the basis limit and ωB97M-V's solvation. The separate reactants are the cluster alone, and the etchant with its waters, each at 1 mol/L but for water, which is pure. Every method's barrier is along the path whose top is the lowest found by ωB97M-V, though it may start from a minimum beside that path, and every method's highest free energy is on that same path, which needn't be the lowest by the other methods. These calculations missed their check against measurements. ωB97M-V's barriers are 13 kJ/mol (17%) off on average for molecules in water, and order 49 of 53 clearly different pairs rightly, but its differences are about as far off as the measured ones are large. Against films' etch rates it's 27 kJ/mol (30%) off for Si, Ge and their compounds, and 44 (54%) too low for metals' oxides. It orders only 24 of 35 clear pairs of films rightly, and wrongly makes nitride faster than silica in dilute HF, and Ge slower than Si in H₂O₂.", "In our oxidations by peroxides, ωB97M-V is on average 14 kJ/mol (about 12% of the barrier) above CCSD(T) at 100 highest saddles whose O–O is over 1.7 Å, by up to 49, but on average level with it at 292 shorter ones. So a barrier with a long O–O is probably too high, and its choice between two mechanisms with unlike O–O lengths is unreliable.", "The products' complex is the lowest oxidised form that was found, which may lie further steps beyond the last saddle.", "The etchant's parts start together, and the cost of bringing them together from a dilute bath is left out."], "members": [{"member": "SiH₃–H", "note": "Oxidation in one step. Its zero leaves out the coming together of HF and H₂O₂ from a dilute bath, whose free energy is +10 kJ/mol by ωB97M-V at 1 mol/L, from three waters round each.", "ωB97M-V": 139.8, "PBE0-D3(BJ)": 125.6, "r²SCAN-D4": 98.9, "LC-ωPBE-D3(BJ)": 157.1, "CCSD(T)": 142.1, "ωB97M-V in C-PCM": 143.6}, {"member": "SiF₃–H", "note": "Oxidation in several steps. Its zero leaves out the coming together of HF and H₂O₂ from a dilute bath, whose free energy is +10 kJ/mol by ωB97M-V at 1 mol/L, from three waters round each.", "ωB97M-V": 80.2, "PBE0-D3(BJ)": 62.8, "r²SCAN-D4": 33.2, "LC-ωPBE-D3(BJ)": 96.5, "CCSD(T)": 81.5, "ωB97M-V in C-PCM": 85.3}], "agreement": {"margin": 4.0, "all methods": {"on_each_member's_sign": {"agree": 2, "disagree": 0}, "on_each_pair's_order": {"agree": 1, "disagree": 0}}, "PBE0-D3(BJ) against ωB97M-V": {"on_each_member's_sign": {"agree": 2, "disagree": 0}, "on_each_pair's_order": {"agree": 1, "disagree": 0}, "mean_difference": -15.8, "mean_absolute_difference_as_percent_of_the_mean_size": 14.4, "mean_absolute_difference_in_changes_between_members_as_percent_of_their_mean_size": 5.4}, "r²SCAN-D4 against ωB97M-V": {"on_each_member's_sign": {"agree": 2, "disagree": 0}, "on_each_pair's_order": {"agree": 1, "disagree": 0}, "mean_difference": -44.0, "mean_absolute_difference_as_percent_of_the_mean_size": 40.0, "mean_absolute_difference_in_changes_between_members_as_percent_of_their_mean_size": 10.2}, "LC-ωPBE-D3(BJ) against ωB97M-V": {"on_each_member's_sign": {"agree": 2, "disagree": 0}, "on_each_pair's_order": {"agree": 1, "disagree": 0}, "mean_difference": 16.8, "mean_absolute_difference_as_percent_of_the_mean_size": 15.3, "mean_absolute_difference_in_changes_between_members_as_percent_of_their_mean_size": 1.7}, "CCSD(T) against ωB97M-V": {"on_each_member's_sign": {"agree": 2, "disagree": 0}, "on_each_pair's_order": {"agree": 1, "disagree": 0}, "mean_difference": 1.8, "mean_absolute_difference_as_percent_of_the_mean_size": 1.6, "mean_absolute_difference_in_changes_between_members_as_percent_of_their_mean_size": 1.7}, "ωB97M-V in C-PCM against ωB97M-V": {"on_each_member's_sign": {"agree": 2, "disagree": 0}, "on_each_pair's_order": {"agree": 1, "disagree": 0}, "mean_difference": 4.45, "mean_absolute_difference_as_percent_of_the_mean_size": 4.0, "mean_absolute_difference_in_changes_between_members_as_percent_of_their_mean_size": 2.2}}}, {"quantity": "the path's highest free energy above the separate reactants at 25 °C, in kJ/mol", "methods_and_checks": ["Each cluster is a free molecule, whose name gives the bond that breaks after a dash, or as atoms 1 and 2 of its SMILES, and one step's rate isn't a film's etch rate. The functionals' values are def2-TZVPD single points by PySCF 2.15.1, in SMD water unless another continuum is named, on B3LYP-D4's structures, which a learned potential proposed, and with B3LYP-D4's vibrations. Any CCSD(T) is Psi4 1.11's DLPNO, with MP2's correction to the basis limit and ωB97M-V's solvation. The separate reactants are the cluster alone, and the etchant with its waters, each at 1 mol/L but for water, which is pure. Every method's barrier is along the path whose top is the lowest found by ωB97M-V, though it may start from a minimum beside that path, and every method's highest free energy is on that same path, which needn't be the lowest by the other methods. These calculations missed their check against measurements. ωB97M-V's barriers are 13 kJ/mol (17%) off on average for molecules in water, and order 49 of 53 clearly different pairs rightly, but its differences are about as far off as the measured ones are large. Against films' etch rates it's 27 kJ/mol (30%) off for Si, Ge and their compounds, and 44 (54%) too low for metals' oxides. It orders only 24 of 35 clear pairs of films rightly, and wrongly makes nitride faster than silica in dilute HF, and Ge slower than Si in H₂O₂.", "In our oxidations by peroxides, ωB97M-V is on average 14 kJ/mol (about 12% of the barrier) above CCSD(T) at 100 highest saddles whose O–O is over 1.7 Å, by up to 49, but on average level with it at 292 shorter ones. So a barrier with a long O–O is probably too high, and its choice between two mechanisms with unlike O–O lengths is unreliable.", "The products' complex is the lowest oxidised form that was found, which may lie further steps beyond the last saddle.", "The etchant's parts start together, and the cost of bringing them together from a dilute bath is left out."], "members": [{"member": "SiH₃–H", "ωB97M-V": 139.8, "PBE0-D3(BJ)": 125.6, "r²SCAN-D4": 98.9, "LC-ωPBE-D3(BJ)": 157.1, "CCSD(T)": 142.1, "ωB97M-V in C-PCM": 143.6}, {"member": "SiF₃–H", "ωB97M-V": 80.2, "PBE0-D3(BJ)": 62.8, "r²SCAN-D4": 31.8, "LC-ωPBE-D3(BJ)": 96.5, "CCSD(T)": 81.5, "ωB97M-V in C-PCM": 85.3}], "agreement": {"margin": 4.0, "all methods": {"on_each_member's_sign": {"agree": 2, "disagree": 0}, "on_each_pair's_order": {"agree": 1, "disagree": 0}}, "PBE0-D3(BJ) against ωB97M-V": {"on_each_member's_sign": {"agree": 2, "disagree": 0}, "on_each_pair's_order": {"agree": 1, "disagree": 0}, "mean_difference": -15.8, "mean_absolute_difference_as_percent_of_the_mean_size": 14.4, "mean_absolute_difference_in_changes_between_members_as_percent_of_their_mean_size": 5.4}, "r²SCAN-D4 against ωB97M-V": {"on_each_member's_sign": {"agree": 2, "disagree": 0}, "on_each_pair's_order": {"agree": 1, "disagree": 0}, "mean_difference": -44.7, "mean_absolute_difference_as_percent_of_the_mean_size": 40.6, "mean_absolute_difference_in_changes_between_members_as_percent_of_their_mean_size": 12.6}, "LC-ωPBE-D3(BJ) against ωB97M-V": {"on_each_member's_sign": {"agree": 2, "disagree": 0}, "on_each_pair's_order": {"agree": 1, "disagree": 0}, "mean_difference": 16.8, "mean_absolute_difference_as_percent_of_the_mean_size": 15.3, "mean_absolute_difference_in_changes_between_members_as_percent_of_their_mean_size": 1.7}, "CCSD(T) against ωB97M-V": {"on_each_member's_sign": {"agree": 2, "disagree": 0}, "on_each_pair's_order": {"agree": 1, "disagree": 0}, "mean_difference": 1.8, "mean_absolute_difference_as_percent_of_the_mean_size": 1.6, "mean_absolute_difference_in_changes_between_members_as_percent_of_their_mean_size": 1.7}, "ωB97M-V in C-PCM against ωB97M-V": {"on_each_member's_sign": {"agree": 2, "disagree": 0}, "on_each_pair's_order": {"agree": 1, "disagree": 0}, "mean_difference": 4.45, "mean_absolute_difference_as_percent_of_the_mean_size": 4.0, "mean_absolute_difference_in_changes_between_members_as_percent_of_their_mean_size": 2.2}}}]}